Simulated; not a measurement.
{"material": "F-43m AlP(100) on Fm-3m SrTe(100)", "family": "junctions of semiconductors and insulators", "design": {"substrate": "SrTe", "film": "AlP", "fit": 1}, "method": "One abrupt interface between two stoichiometric slabs in vacuum, at 0 K, with the film strained to the substrate. Indices are on the axes of each space group's standard setting. Each crystal was relaxed beforehand in r²SCAN+rVV10 in VASP. The learned potential PET-MAD ranked its faces and endings, and with D3 chose the arrangement, and but for magnetic metals and some other magnets set the film's thinning and inner displacements and each slab's far face, which DFT holds as they are. r²SCAN+rVV10 in our DFT code (PAW, 480 eV, dipole correction) relaxed up to 6 Å on each side of the interface, and the same atoms of each slab alone, for up to three pairs of endings. The values are those of the pair with the highest work of separation less the cost of its two cuts, which is the potential's less what the bare slabs gain in DFT. Band edges are those of the unstrained bulk crystals in HSE06, plus any spin–orbit shift from r²SCAN in VASP, lined up by the atoms' potentials in each slab's middle, and followed to the interface along any field there.", "check_against_measurements": {"summary": "The valence offsets were compared with published measurements on 103 pairs, whatever face was measured, and the conduction offsets on 40, many of them derived from measured gaps. They were 0.91 and 0.93 eV off (root mean square). Half of the valence offsets were within 0.38 eV, but 19 missed by over 1 eV, and the worst by 3.9 eV. Sorted afterwards, those with a face that is said to be made neutral by a partly filled plane, or with a warning of a field, did no better than predicting no change, and those with a gap of over 6 eV were about 1.2 eV off. The work and the dipole are unchecked. About a fifth of the library was added after this comparison: most of its magnets, ordered alloys and semimetals, every crystal of over 24 atoms, and those with Pr, Nd or a noble gas.", "properties": {"valence offset": {"bar": "missed, with a mean error in a change of 0.92 eV, against a bar of 0.35 and 1.76 for predicting no change", "least_change_taken_as_resolved": "0.95 eV"}, "conduction offset": {"bar": "missed, with a mean error in a change of 0.70 eV, against a bar of 0.35 and 1.42 for predicting no change", "least_change_taken_as_resolved": "0.95 eV"}}}, "known_limit": "Our DFT code often warns that a k-mesh, which is shifted off Γ, lacks the crystal's symmetry. For 107 bulk crystals with that warning, the HSE06 gaps were within 0.1 eV of VASP's. Its effect on the slabs is untested.", "warnings": ["Nothing tests how far the two crystals would react in time, or whether this interface could be grown. Other faces, endings or oxygen contents can give very different values."], "caution": "Some of these results are doubtful; see the notes after them.", "substrate": {"formula": "SrTe", "space_group": "Fm-3m", "lattice_lengths_A": [6.679, 6.679, 6.679], "face": "(100)", "cells_in_the_ending": 1, "outer_planes_before_relaxing": "SrTe, SrTe at 3.3 Å", "on_the_relaxed_bare_face": "each element's outermost atom lies at a depth of 0.0 Å for Te and 0.1 Å for Sr", "hse06_gap_eV": 2.2, "r2scan_rvv10_gap_without_spin_orbit_coupling_eV": 2.1, "spin_orbit_coupling_included": true, "bare_ionisation_energy_eV": 4.62, "bare_electron_affinity_eV": 2.42}, "film": {"formula": "AlP", "space_group": "F-43m", "lattice_lengths_A": [5.464, 5.464, 5.464], "face": "(100)", "cells_in_the_ending": 2, "outer_planes_before_relaxing": "Al, P₂ at 1.4 Å, Al₂ at 2.7 Å", "on_the_relaxed_bare_face": "each element's outermost atom lies at a depth of 0.0 Å for Al and 0.1 Å for P", "note": "The lattice lengths are the unstrained crystal's, and the bare levels the strained film's.", "hse06_gap_eV": 2.27, "r2scan_rvv10_gap_without_spin_orbit_coupling_eV": 1.86, "spin_orbit_coupling_included": false, "bare_ionisation_energy_eV": 5.73, "bare_electron_affinity_eV": 3.47}, "fit": "8 cells of AlP(100) on 5 of SrTe(100), with [001] along [01-3], in 111.5 Å² and 172 atoms; the film is strained by −3.4% and −3.4% in the plane and +3.1% along its normal", "values": {"valence_offset_eV": -0.02, "conduction_offset_eV": 0.04, "work_of_separation_J_per_m2": 0.75, "shortest_distance_across_A": 2.62, "interface_dipole_eV": 1.1, "alignment": "between types I and II, as the two valence edges are nearly level"}, "standard_errors": {}, "definitions": {"valence_offset_eV": "The film's valence edge less the substrate's.", "conduction_offset_eV": "The film's conduction edge less the substrate's.", "work_of_separation_J_per_m2": "The energy to part the interface into two relaxed slabs, with the film still strained.", "shortest_distance_across_A": "The shortest distance between an atom of the substrate and one of the film.", "interface_dipole_eV": "How far joining raises the film's levels against the substrate's, from where a common vacuum level puts them."}, "search": ["the learned potential PET-MAD, with D3's dispersion, relaxed 32 placings of 2 pairs of endings, and has a work of separation of 0.71 J/m² for this one", "SrTe ends, before relaxing and in one cell of its face, in SrTe, SrTe at 3.3 Å", "AlP(100) is made neutral by a partly filled outer plane, and ends, before relaxing and in 2 cells of its face, in Al, P₂ at 1.4 Å, Al₂ at 2.7 Å"], "other_endings": ["in the same DFT with AlP ending in P, Al₂ at 1.4 Å, P₂ at 2.7 Å, which ranks 0.70 J/m² behind: valence offset −1.19 eV, conduction offset −1.12 eV, dipole +0.71 eV and work of separation 0.33 J/m², with a bare ionisation energy of 6.51 eV for AlP and P–Te nearest across (its joined cell's furthest atom, of P, moved 1.22 Å; less sure, for states deep in a bare slab's gap, a rearranged joined cell and a rearranged bare slab)"], "bonding": "shortest distance across 2.62 Å (Al–Te, the film's atom first); contacts within 1.17 times their covalent radii and 0.7 Å of both atoms' shortest: Al–Te 3.6 per nm² at 2.62–2.71 Å, P–Sr 5.4 per nm² at 3.20–3.34 Å", "structure": {"cell_A": [[4.723, 9.446, 0.0], [-9.446, 4.723, 0.0], [0.0, 0.0, 50.4]], "symbols": "Sr Te Sr Te Sr Te Sr Te Sr Te Sr Te Sr Te Sr Te Sr Te Sr Te Sr Te Sr Te Sr Te Sr Te Sr Te Sr Te Sr Te Sr Te Sr Te Sr Te Sr Te Sr Te Sr Te Sr Te Sr Te Sr Te Sr Te Sr Te Sr Te Sr Te Al P P Al Al P P Al Al P P Al Al P P Al Al P P Al Al P P Al Al P P Al Al P P Al Al P P Al Al P P Al Al P P Al Al P P Al Al P P Al Al P P Al Al P P Al Al P P Al Al P P Al Al P P Al Al P P Al Al P P Al Al P P Al Al P P Al Al P P Al Al P P Al Al P P Al Al P P Al Al P P Al Al P P Al", "substrate_atoms": 60, "positions_from_the_learned_potential_A": [[-2.36, 7.09, 6.88], [-4.72, 4.73, 6.75], [-4.72, 4.73, 10.09], [-2.36, 7.09, 10.14], [-2.36, 7.08, 13.44], [-4.72, 4.72, 13.44], [-4.72, 4.72, 16.78], [-2.36, 7.08, 16.78], [-2.36, 7.08, 20.07], [-4.68, 4.72, 20.19], [-4.69, 4.94, 24.09], [-2.34, 7.25, 23.36], [-2.36, 11.81, 6.88], [-4.72, 9.45, 6.75], [-4.72, 9.45, 10.09], [-2.36, 11.81, 10.14], [-2.36, 11.81, 13.44], [-4.72, 9.45, 13.44], [-4.72, 9.45, 16.78], [-2.36, 11.81, 16.78], [-2.32, 11.85, 20.04], [-4.7, 9.48, 20.14], [-4.89, 9.42, 23.54], [-2.3, 11.84, 23.28], [-7.08, 7.09, 6.88], [-9.44, 4.73, 6.75], [-9.44, 4.73, 10.09], [-7.08, 7.09, 10.14], [-7.08, 7.08, 13.44], [-9.45, 4.72, 13.44], [0.0, 0.0, 16.78], [-7.08, 7.08, 16.78], [-7.08, 7.08, 20.07], [4.7, 9.4, 20.13], [-9.29, 4.73, 23.52], [-7.09, 7.07, 23.23], [2.37, 7.09, 6.88], [0.0, 4.73, 6.75], [0.01, 4.73, 10.09], [2.36, 7.09, 10.14], [2.36, 7.08, 13.44], [0.0, 4.72, 13.44], [0.0, 4.72, 16.78], [2.36, 7.08, 16.78], [2.32, 7.03, 20.04], [-0.05, 4.71, 20.19], [-0.04, 4.49, 24.08], [2.28, 7.04, 23.28], [-2.36, 2.36, 6.88], [0.0, 9.45, 6.75], [0.01, 9.45, 10.09], [-2.36, 2.37, 10.14], [-2.36, 2.36, 13.44], [0.0, 9.45, 13.44], [0.0, 9.45, 16.78], [-2.36, 2.36, 16.78], [-2.36, 2.36, 20.07], [-0.0, 9.44, 20.13], [-0.0, 9.44, 23.55], [-2.4, 2.19, 23.36], [2.37, 8.24, 43.65], [-2.05, 2.84, 43.61], [4.42, 8.93, 43.61], [0.01, 9.43, 42.15], [-1.18, 1.17, 42.15], [0.59, 1.78, 40.72], [1.78, 10.01, 40.72], [0.0, 3.53, 39.31], [-3.54, 2.35, 39.33], [-1.77, 2.94, 37.91], [4.14, 8.84, 37.91], [-2.36, 4.71, 36.5], [-1.18, 1.17, 36.5], [0.6, 1.76, 35.09], [1.78, 10.02, 35.09], [2.37, 8.25, 33.68], [-3.54, 2.35, 33.68], [-1.77, 2.94, 32.28], [4.14, 8.84, 32.28], [-2.36, 4.71, 30.88], [-1.13, 1.19, 30.86], [0.64, 1.68, 29.37], [1.73, 10.22, 29.53], [0.35, 3.58, 27.97], [-3.35, 2.68, 28.14], [-1.56, 3.25, 26.71], [3.61, 8.67, 26.47], [-2.32, 1.26, 25.92], [0.0, 3.52, 43.65], [0.31, 7.56, 43.61], [2.06, 4.21, 43.61], [-2.36, 4.71, 42.15], [1.18, 5.89, 42.15], [2.95, 6.5, 40.72], [-0.58, 5.28, 40.72], [2.36, 8.25, 39.31], [-1.18, 7.07, 39.33], [0.6, 7.66, 37.91], [1.78, 4.12, 37.91], [0.01, 9.43, 36.5], [1.19, 5.89, 36.5], [2.96, 6.48, 35.09], [-0.58, 5.3, 35.09], [0.01, 3.53, 33.68], [-1.18, 7.07, 33.68], [0.6, 7.66, 32.28], [1.78, 4.12, 32.28], [0.01, 9.43, 30.9], [1.24, 5.9, 30.88], [2.94, 6.58, 29.4], [-0.49, 5.14, 29.53], [1.97, 8.38, 28.17], [-1.36, 6.74, 28.14], [0.09, 7.79, 26.62], [2.1, 4.42, 26.43], [2.05, 6.72, 25.89], [-2.36, 10.61, 43.65], [-6.78, 5.2, 43.61], [-0.3, 11.29, 43.61], [-4.72, 11.79, 42.15], [-5.9, 3.53, 42.15], [-4.14, 4.14, 40.72], [-2.94, 12.37, 40.72], [-4.72, 5.89, 39.31], [-8.26, 4.71, 39.33], [-6.49, 5.3, 37.91], [-0.58, 11.2, 37.91], [-7.08, 7.07, 36.5], [-5.9, 3.53, 36.5], [-4.13, 4.12, 35.09], [-2.95, 12.38, 35.09], [-2.36, 10.61, 33.68], [-8.26, 4.71, 33.68], [-6.49, 5.3, 32.28], [-0.58, 11.2, 32.28], [-7.08, 7.07, 30.84], [-5.95, 3.51, 30.88], [-4.23, 4.27, 29.53], [-2.93, 12.28, 29.41], [-5.05, 5.84, 27.98], [-8.49, 4.53, 27.95], [-6.81, 5.01, 26.43], [-0.08, 11.08, 26.61], [-2.04, 12.15, 25.89], [-4.72, 5.88, 43.65], [-4.41, 9.93, 43.61], [-2.66, 6.57, 43.61], [-7.08, 7.07, 42.15], [-3.54, 8.25, 42.15], [-1.77, 8.86, 40.72], [-5.3, 7.65, 40.72], [-2.36, 10.62, 39.31], [-5.9, 9.43, 39.33], [-4.13, 10.02, 37.91], [-2.95, 6.48, 37.91], [-4.72, 11.79, 36.5], [-3.54, 8.25, 36.5], [-1.77, 8.84, 35.09], [-5.31, 7.66, 35.09], [-4.72, 5.89, 33.68], [-5.9, 9.43, 33.68], [-4.13, 10.02, 32.28], [-2.95, 6.48, 32.28], [-4.72, 11.79, 30.86], [-3.59, 8.23, 30.86], [-1.72, 8.65, 29.53], [-5.36, 7.74, 29.38], [-1.95, 10.48, 28.17], [-5.66, 9.6, 27.94], [-3.59, 10.19, 26.47], [-3.15, 6.18, 26.72], [-2.39, 8.15, 25.92]], "relaxed_positions_A": [[-2.36, 7.09, 6.88], [-4.72, 4.73, 6.75], [-4.72, 4.73, 10.09], [-2.36, 7.09, 10.14], [-2.36, 7.08, 13.44], [-4.72, 4.72, 13.44], [-4.72, 4.72, 16.78], [-2.36, 7.08, 16.78], [-2.37, 7.08, 20.05], [-4.68, 4.73, 20.21], [-4.68, 4.94, 24.07], [-2.33, 7.24, 23.36], [-2.36, 11.81, 6.88], [-4.72, 9.45, 6.75], [-4.72, 9.45, 10.09], [-2.36, 11.81, 10.14], [-2.36, 11.81, 13.44], [-4.72, 9.45, 13.44], [-4.72, 9.45, 16.78], [-2.36, 11.81, 16.78], [-2.32, 11.85, 20.02], [-4.7, 9.48, 20.14], [-4.87, 9.42, 23.51], [-2.29, 11.85, 23.29], [-7.08, 7.09, 6.88], [-9.44, 4.73, 6.75], [-9.44, 4.73, 10.09], [-7.08, 7.09, 10.14], [-7.08, 7.08, 13.44], [-9.45, 4.72, 13.44], [0.0, 0.0, 16.78], [-7.08, 7.08, 16.78], [-7.09, 7.08, 20.08], [4.7, 9.4, 20.14], [-9.3, 4.73, 23.5], [-7.09, 7.08, 23.25], [2.37, 7.09, 6.88], [0.0, 4.73, 6.75], [0.01, 4.73, 10.09], [2.36, 7.09, 10.14], [2.36, 7.08, 13.44], [0.0, 4.72, 13.44], [0.0, 4.72, 16.78], [2.36, 7.08, 16.78], [2.32, 7.04, 20.02], [-0.04, 4.71, 20.21], [-0.04, 4.49, 24.08], [2.29, 7.03, 23.28], [-2.36, 2.36, 6.88], [0.0, 9.45, 6.75], [0.01, 9.45, 10.09], [-2.36, 2.37, 10.14], [-2.36, 2.36, 13.44], [0.0, 9.45, 13.44], [0.0, 9.45, 16.78], [-2.36, 2.36, 16.78], [-2.36, 2.36, 20.05], [-0.0, 9.44, 20.14], [-0.0, 9.44, 23.51], [-2.4, 2.19, 23.36], [2.37, 8.25, 43.69], [-2.05, 2.84, 43.65], [4.42, 8.93, 43.65], [0.0, 9.43, 42.19], [-1.18, 1.17, 42.19], [0.59, 1.78, 40.76], [1.78, 10.01, 40.76], [0.0, 3.53, 39.35], [-3.54, 2.35, 39.37], [-1.77, 2.94, 37.95], [4.14, 8.84, 37.95], [-2.36, 4.71, 36.54], [-1.18, 1.17, 36.54], [0.6, 1.76, 35.13], [1.78, 10.02, 35.13], [2.37, 8.25, 33.73], [-3.54, 2.35, 33.73], [-1.77, 2.94, 32.32], [4.14, 8.84, 32.32], [-2.36, 4.71, 30.92], [-1.12, 1.19, 30.89], [0.66, 1.67, 29.4], [1.72, 10.24, 29.55], [0.35, 3.57, 28.0], [-3.33, 2.72, 28.16], [-1.54, 3.25, 26.72], [3.6, 8.68, 26.49], [-2.31, 1.27, 25.9], [0.0, 3.52, 43.69], [0.31, 7.57, 43.65], [2.06, 4.21, 43.65], [-2.36, 4.71, 42.19], [1.18, 5.89, 42.19], [2.95, 6.5, 40.76], [-0.58, 5.29, 40.76], [2.36, 8.25, 39.35], [-1.18, 7.07, 39.37], [0.6, 7.66, 37.95], [1.78, 4.12, 37.95], [0.0, 9.43, 36.54], [1.19, 5.89, 36.54], [2.96, 6.48, 35.13], [-0.59, 5.3, 35.13], [0.0, 3.53, 33.73], [-1.18, 7.07, 33.73], [0.6, 7.66, 32.32], [1.78, 4.12, 32.32], [0.0, 9.43, 30.93], [1.25, 5.9, 30.91], [2.94, 6.6, 29.42], [-0.48, 5.12, 29.57], [1.94, 8.4, 28.18], [-1.38, 6.7, 28.16], [0.06, 7.75, 26.63], [2.1, 4.44, 26.46], [2.04, 6.73, 25.88], [-2.36, 10.61, 43.69], [-6.78, 5.2, 43.65], [-0.3, 11.3, 43.65], [-4.72, 11.79, 42.19], [-5.9, 3.53, 42.19], [-4.14, 4.14, 40.76], [-2.94, 12.37, 40.76], [-4.72, 5.89, 39.35], [-8.26, 4.71, 39.37], [-6.49, 5.3, 37.95], [-0.59, 11.2, 37.95], [-7.08, 7.07, 36.54], [-5.9, 3.53, 36.54], [-4.13, 4.12, 35.13], [-2.95, 12.38, 35.13], [-2.36, 10.61, 33.73], [-8.26, 4.71, 33.73], [-6.49, 5.3, 32.32], [-0.59, 11.2, 32.32], [-7.08, 7.07, 30.87], [-5.96, 3.52, 30.91], [-4.23, 4.3, 29.57], [-2.93, 12.26, 29.42], [-5.07, 5.85, 28.0], [-8.51, 4.52, 27.97], [-6.81, 4.99, 26.46], [-0.05, 11.12, 26.63], [-2.03, 12.14, 25.88], [-4.72, 5.88, 43.69], [-4.42, 9.93, 43.65], [-2.66, 6.57, 43.65], [-7.08, 7.07, 42.19], [-3.54, 8.25, 42.19], [-1.77, 8.86, 40.76], [-5.3, 7.65, 40.76], [-2.36, 10.62, 39.35], [-5.9, 9.44, 39.37], [-4.13, 10.02, 37.95], [-2.95, 6.48, 37.95], [-4.72, 11.79, 36.54], [-3.54, 8.25, 36.54], [-1.77, 8.84, 35.13], [-5.31, 7.66, 35.13], [-4.72, 5.89, 33.73], [-5.9, 9.43, 33.73], [-4.13, 10.02, 32.32], [-2.95, 6.48, 32.32], [-4.72, 11.79, 30.89], [-3.59, 8.23, 30.89], [-1.71, 8.63, 29.55], [-5.37, 7.76, 29.4], [-1.93, 10.47, 28.18], [-5.65, 9.62, 27.97], [-3.59, 10.19, 26.49], [-3.17, 6.17, 26.72], [-2.41, 8.15, 25.9]], "largest_force_eV_per_A": 0.035}, "notes_on_the_results": {"warnings": ["AlP's bare levels, and so the dipole, are those of its partly filled plane, and may be far from a real surface's. So may the line-up, where the crystals hardly bond.", "The joined cell has rearranged, moving an atom of Al in AlP by 1.3 Å, and another search could end elsewhere.", "Alone, the slab of AlP has rearranged, moving an atom of Al by 1.2 Å. Its bare levels are that slab's, and the work is measured against it."]}, "run_times": ["structure search with the learned potential PET-MAD and D3 (172 atoms): 513 s on 16 vCPUs (AMD EPYC).", "r²SCAN+rVV10 potentials and edges of a bulk crystal in our DFT code, 2 runs (2 atoms): 7 to 12 s each on 16 vCPUs (AMD EPYC).", "HSE06 band edges of a bulk crystal in our DFT code, 2 runs (2 atoms): 4 to 7 s each on 16 vCPUs (AMD EPYC).", "r²SCAN+rVV10 relaxation of a slab in our DFT code, 5 runs (60 to 172 atoms): 59 to 407 s each on 16 vCPUs (AMD EPYC, Intel Xeon).", "r²SCAN+rVV10 single point of a slab in our DFT code, 5 runs (60 to 172 atoms): 18 to 127 s each on 16 vCPUs (AMD EPYC)."]}